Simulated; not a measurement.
{"material": "P6₃/mmc MoS₂(0001) on R-3 Te₄O₉(0001)", "family": "junctions of semiconductors and insulators", "design": {"substrate": "Te4O9", "film": "MoS2", "fit": 1}, "method": "One abrupt interface between two stoichiometric slabs in vacuum, at 0 K, with the film strained to the substrate. Indices are on the axes of each space group's standard setting. Each crystal was relaxed beforehand in r²SCAN+rVV10 in VASP. The learned potential PET-MAD ranked its faces and endings, and with D3 chose the arrangement, and but for magnetic metals and some other magnets set the film's thinning and inner displacements and each slab's far face, which DFT holds as they are. r²SCAN+rVV10 in our DFT code (PAW, 480 eV, dipole correction) relaxed up to 6 Å on each side of the interface, and the same atoms of each slab alone, for up to three pairs of endings. The values are those of the pair with the highest work of separation less the cost of its two cuts, which is the potential's less what the bare slabs gain in DFT. Band edges are those of the unstrained bulk crystals in HSE06, plus any spin–orbit shift from r²SCAN in VASP, lined up by the atoms' potentials in each slab's middle, and followed to the interface along any field there.", "check_against_measurements": {"summary": "The valence offsets were compared with published measurements on 103 pairs, whatever face was measured, and the conduction offsets on 40, many of them derived from measured gaps. They were 0.91 and 0.93 eV off (root mean square). Half of the valence offsets were within 0.38 eV, but 19 missed by over 1 eV, and the worst by 3.9 eV. Sorted afterwards, those with a face that is said to be made neutral by a partly filled plane, or with a warning of a field, did no better than predicting no change, and those with a gap of over 6 eV were about 1.2 eV off. The work and the dipole are unchecked. About a fifth of the library was added after this comparison: most of its magnets, ordered alloys and semimetals, every crystal of over 24 atoms, and those with Pr, Nd or a noble gas.", "properties": {"valence offset": {"bar": "missed, with a mean error in a change of 0.92 eV, against a bar of 0.35 and 1.76 for predicting no change", "least_change_taken_as_resolved": "0.95 eV"}, "conduction offset": {"bar": "missed, with a mean error in a change of 0.70 eV, against a bar of 0.35 and 1.42 for predicting no change", "least_change_taken_as_resolved": "0.95 eV"}}}, "warnings": ["Only those faces of Te₄O₉ that have small cells were tried, so it may have one of lower energy.", "Nothing tests how far the two crystals would react in time, or whether this interface could be grown. Other faces, endings or oxygen contents can give very different values."], "substrate": {"formula": "Te4O9", "space_group": "R-3", "lattice_lengths_A": [9.298, 9.298, 14.438], "face": "(0001)", "cells_in_the_ending": 1, "outer_planes_before_relaxing": "Te₃O₃, O₆ at 0.5 Å, Te at 1.1 Å, Te at 1.6 Å", "on_the_relaxed_bare_face": "each element's outermost atom lies at a depth of 0.0 Å for O and 0.2 Å for Te", "hse06_gap_eV": 3.62, "r2scan_rvv10_gap_without_spin_orbit_coupling_eV": 2.86, "spin_orbit_coupling_included": true, "bare_ionisation_energy_eV": 7.42, "bare_electron_affinity_eV": 3.8}, "film": {"formula": "MoS2", "space_group": "P6_3/mmc", "lattice_lengths_A": [3.175, 3.175, 12.402], "face": "(0001)", "cells_in_the_ending": 1, "outer_planes_before_relaxing": "S, Mo at 1.6 Å", "on_the_relaxed_bare_face": "each element's outermost atom lies at a depth of 0.0 Å for S and 1.6 Å for Mo", "note": "The lattice lengths are the unstrained crystal's, and the bare levels the strained film's.", "hse06_gap_eV": 1.45, "r2scan_rvv10_gap_without_spin_orbit_coupling_eV": 1.01, "spin_orbit_coupling_included": true, "bare_ionisation_energy_eV": 5.61, "bare_electron_affinity_eV": 4.17}, "fit": "9 cells of MoS₂(0001) on 1 of Te₄O₉(0001), with [2-1-10] along [11-20], in 74.9 Å² and 212 atoms; the film is strained by −2.4% and −2.4% in the plane and +1.6% along its normal", "values": {"valence_offset_eV": 1.88, "conduction_offset_eV": -0.29, "work_of_separation_J_per_m2": 0.3, "shortest_distance_across_A": 3.17, "interface_dipole_eV": 0.07, "alignment": "straddling (type I), with the lower conduction edge in MoS₂ and the higher valence edge in MoS₂"}, "standard_errors": {}, "definitions": {"valence_offset_eV": "The film's valence edge less the substrate's.", "conduction_offset_eV": "The film's conduction edge less the substrate's.", "work_of_separation_J_per_m2": "The energy to part the interface into two relaxed slabs, with the film still strained.", "shortest_distance_across_A": "The shortest distance between an atom of the substrate and one of the film.", "interface_dipole_eV": "How far joining raises the film's levels against the substrate's, from where a common vacuum level puts them."}, "search": ["the learned potential PET-MAD, with D3's dispersion, relaxed 32 placings, and has a work of separation of 0.35 J/m² for this one", "Te₄O₉ ends, before relaxing and in one cell of its face, in Te₃O₃, O₆ at 0.5 Å, Te at 1.1 Å, Te at 1.6 Å", "MoS₂ ends, before relaxing and in one cell of its face, in S, Mo at 1.6 Å"], "other_endings": [], "bonding": "shortest distance across 3.17 Å (S–O, the film's atom first); contacts within 1.17 times their covalent radii and 0.7 Å of both atoms' shortest: none", "structure": {"cell_A": [[9.298, 0.0, 0.0], [-4.649, 8.052, 0.0], [0.0, 0.0, 56.0]], "symbols": "O O O Te Te Te O O O O O O Te Te O O O O O O Te Te Te O O O O O O Te Te Te O O O O O O Te Te O O O O O O Te Te Te O O O O O O Te Te Te O O O O O O Te Te O O O O O O Te Te Te O O O O O O Te Te Te O O O O O O Te Te O O O O O O Te Te Te O O O S Mo S S Mo S S Mo S S Mo S S Mo S S Mo S S Mo S S Mo S S Mo S S Mo S S Mo S S Mo S S Mo S S Mo S S Mo S S Mo S S Mo S S Mo S S Mo S S Mo S S Mo S S Mo S S Mo S S Mo S S Mo S S Mo S S Mo S S Mo S S Mo S S Mo S S Mo S S Mo S S Mo S S Mo S S Mo S S Mo S", "substrate_atoms": 104, "positions_from_the_learned_potential_A": [[1.53, 0.21, 6.97], [4.07, 6.62, 6.97], [8.35, 1.22, 6.97], [7.19, 2.8, 7.25], [3.48, 0.42, 7.24], [3.28, 4.83, 7.24], [1.52, 5.61, 7.37], [-0.55, 3.93, 7.37], [-0.98, 6.56, 7.37], [2.5, 2.9, 7.75], [5.91, 4.44, 7.76], [5.54, 0.71, 7.76], [0.0, 0.0, 8.09], [0.0, 5.37, 8.58], [7.01, 2.43, 9.11], [3.24, 0.77, 9.1], [3.69, 4.86, 9.1], [3.14, 7.74, 9.3], [0.48, 1.47, 9.29], [-3.61, 6.9, 9.29], [2.09, 2.48, 9.57], [5.75, 5.01, 9.58], [6.11, 0.57, 9.57], [-1.53, 5.22, 9.71], [0.64, 6.77, 9.71], [0.9, 4.12, 9.71], [6.18, 2.83, 11.86], [4.01, 1.29, 11.86], [3.76, 3.94, 11.86], [2.55, 5.54, 12.02], [-1.12, 3.08, 12.02], [-1.42, 7.49, 12.02], [1.52, 0.26, 12.23], [4.11, 6.61, 12.23], [8.32, 1.18, 12.23], [-2.27, 5.6, 12.53], [1.34, 7.22, 12.53], [0.93, 3.29, 12.53], [4.65, 2.68, 12.98], [4.65, 8.05, 13.41], [2.27, 5.13, 13.86], [-1.34, 3.52, 13.86], [-0.93, 7.45, 13.86], [3.13, 2.43, 14.16], [5.18, 4.13, 14.16], [5.63, 1.5, 14.16], [-2.55, 5.2, 14.36], [1.12, 7.66, 14.36], [1.42, 3.25, 14.36], [3.12, 7.91, 14.53], [0.64, 1.4, 14.53], [-3.76, 6.8, 14.53], [1.53, 5.51, 16.67], [-0.64, 3.97, 16.67], [-0.89, 6.62, 16.67], [2.55, 0.17, 16.84], [3.53, 5.76, 16.84], [7.88, 2.12, 16.84], [6.17, 2.94, 17.04], [4.11, 1.24, 17.04], [3.67, 3.87, 17.04], [7.03, 0.24, 17.34], [1.34, 1.85, 17.34], [5.58, 5.97, 17.34], [-0.0, 5.37, 17.79], [4.65, 2.68, 18.22], [-2.38, 7.82, 18.67], [3.31, 6.21, 18.67], [-0.93, 2.08, 18.67], [-1.52, 5.11, 18.97], [0.54, 6.81, 18.97], [0.98, 4.18, 18.97], [2.1, 7.88, 19.17], [1.12, 2.29, 19.17], [-3.23, 5.93, 19.17], [3.12, 2.54, 19.34], [5.29, 4.08, 19.34], [5.54, 1.43, 19.34], [1.53, 0.14, 21.5], [4.01, 6.65, 21.5], [8.4, 1.25, 21.5], [7.21, 2.88, 21.62], [3.54, 0.36, 21.62], [3.19, 4.8, 21.61], [1.51, 5.68, 21.89], [-0.48, 3.9, 21.9], [-1.03, 6.52, 21.9], [2.29, 2.94, 22.08], [6.06, 4.6, 22.08], [5.61, 0.51, 22.09], [0.0, 0.0, 22.64], [0.0, 5.37, 23.1], [6.81, 2.48, 23.44], [3.39, 0.91, 23.45], [3.75, 4.65, 23.44], [3.13, 7.82, 23.85], [0.56, 1.44, 23.85], [-3.68, 6.85, 23.84], [2.13, 2.57, 23.95], [5.82, 4.93, 23.94], [6.02, 0.55, 23.94], [-1.52, 5.14, 24.23], [0.57, 6.8, 24.22], [0.96, 4.16, 24.22], [4.72, 2.77, 49.03], [6.27, 3.66, 47.46], [4.72, 2.77, 45.88], [6.27, 3.66, 42.84], [4.72, 2.77, 41.26], [6.27, 3.66, 39.68], [4.72, 2.77, 36.54], [6.27, 3.66, 34.96], [4.72, 2.77, 33.38], [6.27, 3.66, 30.35], [4.72, 2.77, 28.77], [6.28, 3.65, 27.2], [-1.48, 2.77, 49.03], [0.07, 3.66, 47.46], [-1.48, 2.77, 45.88], [0.08, 3.66, 42.84], [-1.47, 2.77, 41.26], [0.08, 3.66, 39.68], [-1.47, 2.77, 36.54], [0.08, 3.66, 34.96], [-1.47, 2.77, 33.38], [0.07, 3.66, 30.34], [-1.47, 2.76, 28.77], [0.07, 3.66, 27.18], [1.62, 2.77, 49.03], [3.17, 3.66, 47.46], [1.62, 2.77, 45.88], [3.18, 3.66, 42.84], [1.63, 2.77, 41.26], [3.18, 3.66, 39.68], [1.63, 2.77, 36.54], [3.17, 3.66, 34.96], [1.63, 2.77, 33.38], [3.17, 3.66, 30.35], [1.62, 2.76, 28.76], [3.18, 3.67, 27.19], [6.27, 0.08, 49.03], [7.82, 0.98, 47.46], [6.27, 0.08, 45.88], [7.82, 0.98, 42.84], [6.27, 0.08, 41.26], [7.82, 0.98, 39.68], [6.27, 0.08, 36.54], [7.82, 0.98, 34.96], [6.27, 0.08, 33.38], [7.83, 0.97, 30.35], [6.28, 0.08, 28.76], [7.83, 0.98, 27.18], [0.07, 0.08, 49.03], [1.62, 0.98, 47.46], [0.07, 0.08, 45.88], [1.63, 0.98, 42.84], [0.08, 0.08, 41.26], [1.63, 0.98, 39.68], [0.08, 0.08, 36.54], [1.62, 0.98, 34.96], [0.08, 0.08, 33.38], [1.62, 0.97, 30.34], [0.07, 0.08, 28.76], [1.62, 0.97, 27.18], [3.17, 0.08, 49.03], [4.72, 0.98, 47.46], [3.17, 0.08, 45.88], [4.72, 0.98, 42.84], [3.18, 0.08, 41.26], [4.72, 0.98, 39.68], [3.18, 0.08, 36.54], [4.72, 0.98, 34.96], [3.17, 0.08, 33.38], [4.72, 0.98, 30.35], [3.16, 0.08, 28.77], [4.71, 0.98, 27.2], [3.17, 5.45, 49.03], [4.72, 6.34, 47.46], [3.17, 5.45, 45.88], [4.72, 6.35, 42.84], [3.18, 5.45, 41.26], [4.72, 6.34, 39.68], [3.18, 5.45, 36.54], [4.72, 6.35, 34.96], [3.17, 5.45, 33.38], [4.72, 6.35, 30.34], [3.18, 5.45, 28.77], [4.72, 6.35, 27.18], [-3.03, 5.45, 49.03], [-1.48, 6.34, 47.46], [-3.03, 5.45, 45.88], [-1.47, 6.35, 42.84], [-3.02, 5.45, 41.26], [-1.47, 6.34, 39.68], [-3.02, 5.45, 36.54], [-1.47, 6.35, 34.96], [-3.02, 5.45, 33.38], [-1.48, 6.35, 30.34], [-3.03, 5.45, 28.76], [-1.48, 6.35, 27.18], [0.07, 5.45, 49.03], [1.62, 6.34, 47.46], [0.07, 5.45, 45.88], [1.63, 6.35, 42.84], [0.08, 5.45, 41.26], [1.63, 6.34, 39.68], [0.08, 5.45, 36.54], [1.62, 6.35, 34.96], [0.08, 5.45, 33.38], [1.63, 6.34, 30.34], [0.07, 5.45, 28.76], [1.63, 6.34, 27.18]], "relaxed_positions_A": [[1.53, 0.21, 6.97], [4.07, 6.62, 6.97], [8.35, 1.22, 6.97], [7.19, 2.8, 7.25], [3.48, 0.42, 7.24], [3.28, 4.83, 7.24], [1.52, 5.61, 7.37], [-0.55, 3.93, 7.37], [-0.98, 6.56, 7.37], [2.5, 2.9, 7.75], [5.91, 4.44, 7.76], [5.54, 0.71, 7.76], [0.0, 0.0, 8.09], [0.0, 5.37, 8.58], [7.01, 2.43, 9.11], [3.24, 0.77, 9.1], [3.69, 4.86, 9.1], [3.14, 7.74, 9.3], [0.48, 1.47, 9.29], [-3.61, 6.9, 9.29], [2.09, 2.48, 9.57], [5.75, 5.01, 9.58], [6.11, 0.57, 9.57], [-1.53, 5.22, 9.71], [0.64, 6.77, 9.71], [0.9, 4.12, 9.71], [6.18, 2.83, 11.86], [4.01, 1.29, 11.86], [3.76, 3.94, 11.86], [2.55, 5.54, 12.02], [-1.12, 3.08, 12.02], [-1.42, 7.49, 12.02], [1.52, 0.26, 12.23], [4.11, 6.61, 12.23], [8.32, 1.18, 12.23], [-2.27, 5.6, 12.53], [1.34, 7.22, 12.53], [0.93, 3.29, 12.53], [4.65, 2.68, 12.98], [4.65, 8.05, 13.41], [2.27, 5.13, 13.86], [-1.34, 3.52, 13.86], [-0.93, 7.45, 13.86], [3.13, 2.43, 14.16], [5.18, 4.13, 14.16], [5.63, 1.5, 14.16], [-2.55, 5.2, 14.36], [1.12, 7.66, 14.36], [1.42, 3.25, 14.36], [3.12, 7.91, 14.53], [0.64, 1.4, 14.53], [-3.76, 6.8, 14.53], [1.53, 5.51, 16.67], [-0.64, 3.97, 16.67], [-0.89, 6.62, 16.67], [2.55, 0.17, 16.84], [3.53, 5.76, 16.84], [7.88, 2.12, 16.84], [6.17, 2.94, 17.04], [4.11, 1.24, 17.04], [3.67, 3.87, 17.04], [7.03, 0.24, 17.34], [1.34, 1.85, 17.34], [5.58, 5.97, 17.34], [0.0, 5.37, 17.79], [4.65, 2.68, 18.22], [-2.38, 7.82, 18.67], [3.31, 6.21, 18.67], [-0.93, 2.08, 18.67], [-1.52, 5.11, 18.97], [0.54, 6.81, 18.97], [0.98, 4.18, 18.97], [2.1, 7.88, 19.17], [1.12, 2.29, 19.17], [-3.23, 5.93, 19.17], [3.12, 2.54, 19.34], [5.29, 4.08, 19.34], [5.54, 1.43, 19.34], [1.53, 0.15, 21.5], [4.01, 6.66, 21.5], [8.41, 1.25, 21.5], [7.21, 2.88, 21.63], [3.54, 0.37, 21.63], [3.2, 4.81, 21.63], [1.51, 5.67, 21.89], [-0.5, 3.91, 21.89], [-1.02, 6.53, 21.9], [2.31, 2.95, 22.11], [6.05, 4.58, 22.11], [5.6, 0.53, 22.11], [0.0, 0.0, 22.62], [0.0, 5.37, 23.09], [6.83, 2.46, 23.45], [3.37, 0.92, 23.45], [3.76, 4.69, 23.45], [3.14, 7.81, 23.82], [0.55, 1.44, 23.82], [-3.67, 6.87, 23.82], [2.1, 2.55, 23.95], [5.81, 4.96, 23.95], [6.05, 0.54, 23.95], [-1.53, 5.16, 24.2], [0.59, 6.8, 24.2], [0.95, 4.15, 24.19], [4.71, 2.76, 49.14], [6.26, 3.65, 47.56], [4.71, 2.76, 45.98], [6.27, 3.65, 42.94], [4.72, 2.76, 41.37], [6.27, 3.65, 39.79], [4.72, 2.76, 36.64], [6.27, 3.65, 35.06], [4.72, 2.76, 33.49], [6.27, 3.65, 30.37], [4.72, 2.76, 28.79], [6.27, 3.64, 27.21], [-1.48, 2.76, 49.14], [0.06, 3.65, 47.56], [-1.49, 2.76, 45.98], [0.07, 3.65, 42.94], [-1.48, 2.76, 41.37], [0.07, 3.65, 39.79], [-1.48, 2.76, 36.64], [0.07, 3.65, 35.06], [-1.48, 2.76, 33.49], [0.07, 3.65, 30.36], [-1.48, 2.75, 28.79], [0.06, 3.65, 27.2], [1.61, 2.76, 49.14], [3.16, 3.65, 47.56], [1.61, 2.76, 45.98], [3.17, 3.65, 42.94], [1.62, 2.76, 41.37], [3.17, 3.65, 39.79], [1.62, 2.76, 36.64], [3.17, 3.65, 35.06], [1.62, 2.76, 33.49], [3.17, 3.65, 30.37], [1.62, 2.76, 28.78], [3.18, 3.66, 27.21], [6.26, 0.08, 49.14], [7.81, 0.97, 47.56], [6.26, 0.08, 45.98], [7.82, 0.97, 42.94], [6.27, 0.07, 41.37], [7.82, 0.97, 39.79], [6.27, 0.08, 36.64], [7.82, 0.97, 35.06], [6.27, 0.08, 33.49], [7.82, 0.96, 30.36], [6.27, 0.07, 28.78], [7.82, 0.97, 27.2], [0.06, 0.08, 49.14], [1.61, 0.97, 47.56], [0.06, 0.08, 45.98], [1.62, 0.97, 42.94], [0.07, 0.07, 41.37], [1.62, 0.97, 39.79], [0.07, 0.08, 36.64], [1.62, 0.97, 35.06], [0.07, 0.08, 33.49], [1.61, 0.97, 30.36], [0.07, 0.07, 28.78], [1.62, 0.96, 27.2], [3.16, 0.08, 49.14], [4.71, 0.97, 47.56], [3.16, 0.08, 45.98], [4.72, 0.97, 42.94], [3.17, 0.07, 41.37], [4.72, 0.97, 39.79], [3.17, 0.08, 36.64], [4.72, 0.97, 35.06], [3.17, 0.08, 33.49], [4.72, 0.96, 30.37], [3.16, 0.07, 28.79], [4.7, 0.97, 27.21], [3.16, 5.44, 49.14], [4.71, 6.34, 47.56], [3.16, 5.44, 45.98], [4.72, 6.34, 42.94], [3.17, 5.44, 41.37], [4.72, 6.34, 39.79], [3.17, 5.44, 36.64], [4.72, 6.34, 35.06], [3.17, 5.44, 33.49], [4.72, 6.34, 30.36], [3.17, 5.44, 28.79], [4.72, 6.33, 27.2], [-3.03, 5.44, 49.14], [-1.49, 6.34, 47.56], [-3.04, 5.44, 45.98], [-1.48, 6.34, 42.94], [-3.03, 5.44, 41.37], [-1.48, 6.34, 39.79], [-3.03, 5.44, 36.64], [-1.48, 6.34, 35.06], [-3.03, 5.44, 33.49], [-1.48, 6.33, 30.36], [-3.03, 5.44, 28.78], [-1.48, 6.34, 27.2], [0.06, 5.44, 49.14], [1.61, 6.34, 47.56], [0.06, 5.44, 45.98], [1.62, 6.34, 42.94], [0.07, 5.44, 41.37], [1.62, 6.34, 39.79], [0.07, 5.44, 36.64], [1.62, 6.34, 35.06], [0.07, 5.44, 33.49], [1.62, 6.34, 30.36], [0.07, 5.44, 28.78], [1.62, 6.33, 27.2]], "largest_force_eV_per_A": 0.073}, "run_times": ["structure search with the learned potential PET-MAD and D3 (212 atoms): 479 s on 16 vCPUs (Intel Xeon).", "r²SCAN+rVV10 potentials and edges of a bulk crystal in our DFT code, 2 runs (6 to 26 atoms): 5 to 13 s each on 16 vCPUs (AMD EPYC, Intel Xeon).", "HSE06 band edges of a bulk crystal in our DFT code (26 atoms): 14 s on 60 vCPUs (Intel Xeon).", "HSE06 band edges of a bulk crystal in our DFT code (6 atoms): 6 s on 16 vCPUs (AMD EPYC).", "r²SCAN+rVV10 relaxation of a slab in our DFT code, 3 runs (104 to 212 atoms): 58 to 565 s each on 16 vCPUs (Intel Xeon).", "r²SCAN+rVV10 single point of a slab in our DFT code (212 atoms): 417 s on 60 vCPUs (Intel Xeon).", "r²SCAN+rVV10 single point of a slab in our DFT code, 2 runs (104 to 108 atoms): 197 to 204 s each on 16 vCPUs (Intel Xeon)."]}